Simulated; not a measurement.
{"material": "P6/mmm HfB₂(10-11) on R-3c ZnCO₃(10-14)", "family": "metals on semiconductors and insulators", "design": {"substrate": "ZnCO3", "film": "HfB2", "fit": 1}, "method": "One abrupt interface between two stoichiometric slabs in vacuum, at 0 K, with the film strained to the substrate. Each crystal was relaxed beforehand in r²SCAN+rVV10 in VASP. The learned potential PET-MAD ranked its faces and endings, and with D3 chose the arrangement, and but for a ferromagnet set the film's thinning and inner displacements and each slab's far face, which DFT holds as they are. r²SCAN+rVV10 in our DFT code (PAW, 480 eV, dipole correction) relaxed up to 6 Å on each side of the interface, and the same atoms of each slab alone, for up to three pairs of endings. The values are those of the pair with the highest work of separation less what its two cuts cost in the potential. Band edges are those of the unstrained bulk crystals in HSE06, plus any spin–orbit shift from r²SCAN in VASP, lined up by the atoms' potentials in each slab's middle, and followed to the interface along any field there.", "check_against_measurements": {"summary": "The barriers were compared with published measurements on 249 pairs, whatever face was measured and with a pair's two barriers related by its measured gap, and were 0.45 eV off for electrons and 0.53 for holes (root mean square), with the largest misses on wide gaps. Their differences between two substrates under one metal beat predicting none, though for electrons only narrowly without the gaps of over 5 eV, but those between two metals on one substrate didn't: they were 0.44 eV off against 0.38, though 70% of those measured at 0.2 eV or more had the right sign. The works were compared with those of 62 pairs, mostly from liquid drops on ceramics or glass and then raised by 28% (the median by which the solid metals' calculated surface energies exceed their liquids' measured surface tensions), and were 0.76 J/m² too high on average, most of all on nitrides, SiC and diamond, and their differences were worse than predicting none (1.04 against 0.54 J/m²). The dipole is unchecked. Where two metals' barriers were calculated to differ by 0.65 eV or more, the measured difference was typically a third of that, so a ranking of metals is the calculation's, and may not hold in real contacts. The 25 electron barriers that were calculated at 0.6 eV or less, with 1.5 eV or more for holes, were 0.5 eV too low on average. About a fifth of the library was added after this comparison: most of its magnets, ordered alloys and semimetals, every crystal of over 24 atoms, and those with Pr, Nd or a noble gas. Eleven electron barriers with those metals, seven of them Cr's, were then 0.77 eV off, or 0.43 without Cr on BN, which was 2.2 eV too low. Three more were stopped unfinished.", "properties": {"electron barrier": {"bar": "missed, with an error in a change of substrate of 0.63 eV, against a bar of 0.40 and 1.31 for predicting no change", "least_change_taken_as_resolved": "0.65 eV"}, "hole barrier": {"bar": "missed, with an error in a change of substrate of 0.80 eV, against a bar of 0.40 and 1.71 for predicting no change", "least_change_taken_as_resolved": "0.8 eV"}}, "failed": {"a barrier's change between two metals on one substrate": "an error of 0.44 eV, against a bar of 0.40 and 0.38 for predicting no change", "work of separation": "an error in a change of 1.04 J/m², against a bar of 0.45 and 0.54 for predicting no change"}}, "known_limit": "Against measurements of liquid metals on crystals with a gap, this method's works of separation did worse than predicting no change. They are those of ideal, clean faces, and can be many times the measured ones, above all on diamond, SiC and nitrides. Our DFT code often warns that a k-mesh, which is shifted off Γ, lacks the crystal's symmetry. For 107 bulk crystals with that warning, the HSE06 gaps were within 0.1 eV of VASP's. Its effect on the slabs is untested.", "warnings": ["Nothing tests whether the two crystals would react, or whether this interface could be grown. Other faces, endings or oxygen contents can give very different values."], "substrate": {"formula": "ZnCO3", "space_group": "R-3c", "lattice_lengths_A": [4.647, 4.647, 14.826], "face": "(10-14)", "cells_in_the_ending": 1, "outer_planes_before_relaxing": "O₂, Zn₂C₂O₂ at 0.8 Å, O₂ at 1.5 Å, O₂ at 2.7 Å", "hse06_gap_eV": 5.84, "spin_orbit_coupling_included": true, "bare_ionisation_energy_eV": 8.35, "bare_electron_affinity_eV": 2.52}, "film": {"formula": "HfB2", "space_group": "P6/mmm", "lattice_lengths_A": [3.133, 3.133, 3.475], "face": "(10-11)", "cells_in_the_ending": 1, "outer_planes_before_relaxing": "B, Hf at 0.4 Å, B at 0.7 Å, B at 2.1 Å", "bare_work_function_eV": 4.4}, "fit": "5 cells of HfB₂(10-11) on 2 of ZnCO₃(10-14), with [2-1-1-3] along [1-210], in 67.8 Å² and 230 atoms; the film is strained by +1.0% and −2.8% in the plane and +0.4% along its normal", "values": {"electron_barrier_eV": 2.19, "hole_barrier_eV": 3.65, "work_of_separation_J_per_m2": 1.1, "shortest_distance_across_A": 1.53, "interface_dipole_eV": -0.3}, "standard_errors": {}, "definitions": {"electron_barrier_eV": "The substrate's conduction edge less the Fermi level.", "hole_barrier_eV": "The Fermi level less the substrate's valence edge.", "work_of_separation_J_per_m2": "The energy to part the interface into two relaxed slabs, with the film still strained.", "shortest_distance_across_A": "The shortest distance between an atom of the substrate and one of the film.", "interface_dipole_eV": "How far joining raises the film's levels against the substrate's, from where a common vacuum level puts them."}, "search": ["the learned potential PET-MAD, with D3's dispersion, relaxed 32 placings, and has a work of separation of 1.49 J/m² for this one", "ZnCO₃ ends, before relaxing and in one cell of its face, in O₂, Zn₂C₂O₂ at 0.8 Å, O₂ at 1.5 Å, O₂ at 2.7 Å", "HfB₂ ends, before relaxing and in one cell of its face, in B, Hf at 0.4 Å, B at 0.7 Å, B at 2.1 Å"], "other_endings": [], "bonding": "shortest distance across 1.53 Å (B–O, the film's atom first); contacts within 1.17 times their covalent radii and 0.7 Å of both atoms' shortest: B–O 1.5 per nm² at 1.53 Å, B–Zn 4.4 per nm² at 2.19–2.24 Å, Hf–O 7.4 per nm² at 2.22–2.70 Å", "structure": {"cell_A": [[4.647, 0.0, 0.0], [0.0, 14.59, 0.0], [0.0, 0.0, 44.8]], "symbols": "O O Zn Zn C C O O O O O O Zn Zn C C O O O O O O Zn Zn C C O O O O O O Zn Zn C C O O O O O O Zn Zn C C O O O O O O Zn Zn C C O O O O O O Zn Zn C C O O O O O O Zn Zn C C O O O O O O Zn Zn C C O O O O O O Zn Zn C C O O O O O O Zn Zn C C O O O O O O Zn Zn C C O O O O O O Zn Zn C C O O O O O O Zn Zn C C O O O O B Hf B B Hf B B Hf B B Hf B B Hf B B Hf B B Hf B B Hf B B Hf B B Hf B B Hf B B Hf B B Hf B B Hf B B Hf B B Hf B B Hf B B Hf B B Hf B B Hf B B Hf B B Hf B B Hf B B Hf B B Hf B B Hf B B Hf B B Hf B B Hf B B Hf B", "substrate_atoms": 140, "positions_from_the_learned_potential_A": [[1.59, 5.05, 6.98], [3.05, 1.4, 6.98], [4.6, 0.44, 7.81], [0.04, 4.08, 7.81], [2.39, 2.23, 7.64], [2.26, 5.88, 7.64], [1.09, 2.25, 7.59], [3.56, 5.9, 7.59], [2.99, 3.12, 8.41], [1.66, 6.77, 8.41], [3.98, 0.77, 9.73], [0.66, 4.42, 9.73], [2.34, 3.42, 10.41], [2.3, 7.07, 10.42], [0.01, 5.25, 10.46], [4.64, 1.61, 10.46], [3.37, 5.26, 10.42], [1.27, 1.61, 10.42], [0.64, 6.08, 11.2], [4.0, 2.44, 11.2], [1.68, 3.75, 12.42], [2.97, 0.1, 12.42], [4.65, 6.4, 13.17], [4.65, 2.75, 13.17], [2.32, 0.92, 13.17], [2.32, 4.57, 13.17], [1.03, 0.92, 13.17], [3.61, 4.57, 13.17], [2.97, 1.75, 13.93], [1.68, 5.39, 13.93], [4.0, 6.71, 15.14], [0.64, 3.06, 15.14], [2.32, 2.06, 15.9], [2.32, 5.71, 15.9], [4.65, 3.89, 15.9], [4.65, 0.24, 15.9], [3.36, 3.89, 15.9], [1.29, 0.24, 15.9], [0.64, 4.71, 16.66], [4.0, 1.06, 16.66], [1.68, 2.38, 17.87], [2.97, 6.02, 17.87], [4.65, 5.02, 18.62], [4.65, 1.37, 18.62], [2.32, 6.85, 18.62], [2.32, 3.2, 18.62], [1.03, 6.85, 18.62], [3.61, 3.2, 18.62], [2.97, 0.37, 19.38], [1.68, 4.02, 19.38], [4.02, 5.33, 20.64], [0.63, 1.8, 20.65], [2.31, 0.65, 21.26], [2.24, 4.25, 21.32], [4.6, 2.55, 21.43], [4.64, 6.1, 21.42], [3.31, 2.54, 21.39], [1.29, 6.12, 21.52], [0.56, 3.34, 22.27], [3.98, 6.91, 22.2], [1.57, 0.88, 23.23], [2.89, 4.6, 23.44], [4.46, 3.36, 24.36], [0.03, 14.58, 24.43], [2.34, 5.22, 24.36], [2.26, 1.64, 23.95], [1.05, 5.36, 24.52], [3.52, 1.66, 23.91], [3.12, 5.82, 25.26], [1.63, 2.44, 24.78], [1.59, 12.34, 6.98], [3.05, 8.69, 6.98], [4.6, 7.73, 7.81], [0.04, 11.38, 7.81], [2.39, 9.53, 7.64], [2.26, 13.18, 7.64], [1.09, 9.54, 7.59], [3.56, 13.19, 7.59], [2.99, 10.41, 8.41], [1.66, 14.06, 8.41], [3.98, 8.07, 9.73], [0.66, 11.71, 9.73], [2.34, 10.71, 10.41], [2.3, 14.36, 10.42], [0.01, 12.55, 10.46], [4.64, 8.9, 10.46], [3.37, 12.55, 10.42], [1.27, 8.9, 10.42], [0.64, 13.38, 11.2], [4.0, 9.73, 11.2], [1.68, 11.05, 12.42], [2.97, 7.4, 12.42], [4.65, 13.69, 13.17], [4.65, 10.04, 13.17], [2.32, 8.22, 13.17], [2.32, 11.87, 13.17], [1.03, 8.22, 13.17], [3.61, 11.87, 13.17], [2.97, 9.04, 13.93], [1.68, 12.69, 13.93], [4.0, 14.01, 15.14], [0.64, 10.36, 15.14], [2.32, 9.36, 15.9], [2.32, 13.0, 15.9], [4.65, 11.18, 15.9], [4.65, 7.53, 15.9], [3.36, 11.18, 15.9], [1.29, 7.53, 15.9], [0.64, 12.0, 16.66], [4.0, 8.35, 16.66], [1.68, 9.67, 17.87], [2.97, 13.32, 17.87], [4.65, 12.32, 18.62], [4.65, 8.67, 18.62], [2.32, 14.14, 18.62], [2.32, 10.49, 18.62], [1.03, 14.14, 18.62], [3.61, 10.49, 18.62], [2.97, 7.67, 19.38], [1.68, 11.31, 19.38], [4.03, 12.56, 20.6], [0.63, 8.99, 20.79], [2.36, 8.03, 21.26], [2.33, 11.69, 21.27], [4.63, 9.75, 21.62], [4.64, 13.47, 21.29], [3.34, 9.78, 21.55], [1.28, 13.47, 21.25], [0.62, 10.46, 22.48], [4.01, 14.32, 21.99], [2.04, 8.2, 23.61], [2.98, 12.14, 23.16], [0.21, 11.16, 24.38], [0.38, 7.17, 23.82], [2.26, 12.87, 23.87], [2.76, 8.93, 24.35], [0.98, 12.91, 23.77], [3.92, 8.44, 24.8], [2.81, 13.61, 24.79], [2.53, 10.14, 24.63], [1.52, 8.73, 37.82], [0.23, 6.66, 37.56], [2.58, 7.47, 37.34], [3.66, 7.85, 35.8], [1.38, 8.67, 35.42], [0.02, 6.58, 35.12], [1.08, 6.95, 33.67], [3.43, 7.77, 33.31], [1.13, 8.59, 32.97], [2.19, 8.96, 31.53], [0.81, 6.85, 31.19], [3.17, 7.68, 30.84], [4.21, 8.04, 29.42], [1.92, 8.87, 29.12], [0.57, 6.76, 28.72], [1.6, 7.14, 27.23], [4.0, 8.02, 26.96], [1.71, 8.76, 26.8], [2.45, 5.81, 37.82], [1.16, 3.74, 37.56], [3.5, 4.55, 37.34], [4.59, 4.94, 35.8], [2.31, 5.76, 35.42], [0.95, 3.67, 35.12], [2.0, 4.03, 33.67], [4.36, 4.85, 33.31], [2.06, 5.67, 32.97], [3.12, 6.04, 31.53], [1.75, 3.94, 31.19], [4.1, 4.76, 30.83], [0.5, 5.12, 29.4], [2.87, 5.95, 29.08], [1.52, 3.86, 28.7], [2.56, 4.22, 27.28], [0.29, 5.06, 26.93], [2.62, 5.87, 26.69], [3.38, 2.89, 37.82], [2.09, 0.82, 37.56], [4.43, 1.64, 37.34], [0.87, 2.02, 35.8], [3.24, 2.84, 35.42], [1.88, 0.75, 35.12], [2.93, 1.11, 33.67], [0.64, 1.93, 33.31], [2.99, 2.75, 32.97], [4.05, 3.12, 31.53], [2.68, 1.02, 31.17], [0.39, 1.84, 30.83], [1.44, 2.21, 29.38], [3.8, 3.03, 29.07], [2.44, 0.94, 28.66], [3.52, 1.33, 27.17], [1.24, 2.15, 26.86], [3.65, 3.03, 26.64], [4.31, 14.57, 37.82], [3.02, 12.49, 37.56], [0.72, 13.31, 37.34], [1.8, 13.69, 35.8], [4.17, 14.51, 35.42], [2.81, 12.42, 35.12], [3.86, 12.79, 33.67], [1.57, 13.61, 33.31], [3.92, 14.43, 32.97], [0.33, 0.2, 31.53], [3.6, 12.7, 31.17], [1.31, 13.51, 30.82], [2.37, 13.88, 29.37], [0.08, 0.11, 29.04], [3.34, 12.6, 28.65], [4.44, 12.98, 27.22], [2.16, 13.8, 26.83], [4.59, 0.06, 26.64], [0.59, 11.65, 37.82], [3.95, 9.57, 37.56], [1.65, 10.39, 37.34], [2.73, 10.77, 35.8], [0.45, 11.59, 35.42], [3.74, 9.5, 35.12], [0.15, 9.87, 33.67], [2.5, 10.69, 33.31], [0.2, 11.51, 32.97], [1.26, 11.88, 31.53], [4.53, 9.79, 31.19], [2.24, 10.61, 30.83], [3.28, 10.97, 29.38], [0.99, 11.78, 29.02], [4.27, 9.69, 28.71], [0.69, 10.03, 27.24], [3.03, 10.84, 26.82], [0.69, 11.65, 26.53]], "relaxed_positions_A": [[1.59, 5.05, 6.98], [3.05, 1.4, 6.98], [4.6, 0.44, 7.81], [0.04, 4.08, 7.81], [2.39, 2.23, 7.64], [2.26, 5.88, 7.64], [1.09, 2.25, 7.59], [3.56, 5.9, 7.59], [2.99, 3.12, 8.41], [1.66, 6.77, 8.41], [3.98, 0.77, 9.73], [0.66, 4.42, 9.73], [2.34, 3.42, 10.41], [2.3, 7.07, 10.42], [0.01, 5.25, 10.46], [4.64, 1.61, 10.46], [3.37, 5.26, 10.42], [1.27, 1.61, 10.42], [0.64, 6.08, 11.2], [4.0, 2.44, 11.2], [1.68, 3.75, 12.42], [2.97, 0.1, 12.42], [4.65, 6.4, 13.17], [4.65, 2.75, 13.17], [2.32, 0.92, 13.17], [2.32, 4.57, 13.17], [1.03, 0.92, 13.17], [3.61, 4.57, 13.17], [2.97, 1.75, 13.93], [1.68, 5.39, 13.93], [4.0, 6.71, 15.14], [0.64, 3.06, 15.14], [2.32, 2.06, 15.9], [2.32, 5.71, 15.9], [4.65, 3.89, 15.9], [4.65, 0.24, 15.9], [3.36, 3.89, 15.9], [1.29, 0.24, 15.9], [0.64, 4.71, 16.66], [4.0, 1.06, 16.66], [1.68, 2.38, 17.87], [2.97, 6.02, 17.87], [4.65, 5.02, 18.62], [4.65, 1.37, 18.62], [2.32, 6.85, 18.62], [2.32, 3.2, 18.62], [1.03, 6.85, 18.62], [3.61, 3.2, 18.62], [2.97, 0.37, 19.38], [1.68, 4.02, 19.38], [4.03, 5.34, 20.61], [0.63, 1.75, 20.59], [2.28, 0.64, 21.31], [2.28, 4.24, 21.38], [4.63, 2.55, 21.37], [4.68, 6.11, 21.38], [3.34, 2.53, 21.33], [1.32, 6.11, 21.45], [0.6, 3.36, 22.15], [4.02, 6.91, 22.17], [1.48, 0.91, 23.22], [2.94, 4.63, 23.51], [4.28, 3.32, 24.63], [0.01, 14.59, 24.5], [2.34, 5.29, 24.38], [2.15, 1.69, 23.95], [1.07, 5.44, 24.45], [3.43, 1.71, 23.91], [3.09, 5.86, 25.34], [1.52, 2.48, 24.76], [1.59, 12.34, 6.98], [3.05, 8.69, 6.98], [4.6, 7.73, 7.81], [0.04, 11.38, 7.81], [2.39, 9.53, 7.64], [2.26, 13.18, 7.64], [1.09, 9.54, 7.59], [3.56, 13.19, 7.59], [2.99, 10.41, 8.41], [1.66, 14.06, 8.41], [3.98, 8.07, 9.73], [0.66, 11.71, 9.73], [2.34, 10.71, 10.41], [2.3, 14.36, 10.42], [0.01, 12.55, 10.46], [4.64, 8.9, 10.46], [3.37, 12.55, 10.42], [1.27, 8.9, 10.42], [0.64, 13.38, 11.2], [4.0, 9.73, 11.2], [1.68, 11.05, 12.42], [2.97, 7.4, 12.42], [4.65, 13.69, 13.17], [4.65, 10.04, 13.17], [2.32, 8.22, 13.17], [2.32, 11.87, 13.17], [1.03, 8.22, 13.17], [3.61, 11.87, 13.17], [2.97, 9.04, 13.93], [1.68, 12.69, 13.93], [4.0, 14.01, 15.14], [0.64, 10.36, 15.14], [2.32, 9.36, 15.9], [2.32, 13.0, 15.9], [4.65, 11.18, 15.9], [4.65, 7.53, 15.9], [3.36, 11.18, 15.9], [1.29, 7.53, 15.9], [0.64, 12.0, 16.66], [4.0, 8.35, 16.66], [1.68, 9.67, 17.87], [2.97, 13.32, 17.87], [4.65, 12.32, 18.62], [4.65, 8.67, 18.62], [2.32, 14.14, 18.62], [2.32, 10.49, 18.62], [1.03, 14.14, 18.62], [3.61, 10.49, 18.62], [2.97, 7.67, 19.38], [1.68, 11.31, 19.38], [3.98, 12.57, 20.57], [0.65, 8.97, 20.69], [2.36, 8.02, 21.32], [2.29, 11.65, 21.35], [4.67, 9.78, 21.49], [4.6, 13.46, 21.27], [3.38, 9.76, 21.5], [1.25, 13.45, 21.22], [0.68, 10.56, 22.26], [3.98, 14.31, 21.97], [2.02, 8.18, 23.49], [3.01, 12.13, 23.21], [0.14, 11.28, 24.46], [0.34, 7.22, 23.85], [2.27, 12.89, 23.89], [2.69, 8.95, 24.27], [1.0, 12.93, 23.75], [3.85, 8.5, 24.74], [2.81, 13.63, 24.81], [2.34, 10.11, 24.57], [1.41, 8.75, 37.91], [0.12, 6.67, 37.65], [2.47, 7.49, 37.42], [3.55, 7.87, 35.89], [1.27, 8.69, 35.51], [-0.09, 6.6, 35.2], [0.97, 6.96, 33.75], [3.33, 7.79, 33.4], [1.02, 8.61, 33.05], [2.08, 8.97, 31.62], [0.71, 6.87, 31.27], [3.07, 7.7, 30.92], [4.11, 8.06, 29.47], [1.81, 8.88, 29.17], [0.47, 6.79, 28.77], [1.5, 7.17, 27.3], [3.88, 8.05, 27.0], [1.61, 8.78, 26.83], [2.34, 5.83, 37.91], [1.05, 3.75, 37.65], [3.4, 4.57, 37.42], [4.48, 4.95, 35.89], [2.2, 5.77, 35.51], [0.84, 3.68, 35.2], [1.9, 4.05, 33.75], [4.25, 4.87, 33.4], [1.95, 5.69, 33.05], [3.01, 6.06, 31.62], [1.64, 3.95, 31.26], [4.0, 4.78, 30.91], [0.4, 5.14, 29.45], [2.77, 5.97, 29.13], [1.41, 3.87, 28.76], [2.46, 4.24, 27.35], [0.18, 5.08, 26.97], [2.48, 5.87, 26.74], [3.27, 2.91, 37.91], [1.98, 0.84, 37.65], [4.33, 1.65, 37.42], [0.76, 2.03, 35.89], [3.13, 2.85, 35.51], [1.77, 0.76, 35.2], [2.83, 1.13, 33.75], [0.54, 1.95, 33.4], [2.88, 2.77, 33.05], [3.94, 3.14, 31.62], [2.57, 1.04, 31.25], [0.29, 1.86, 30.91], [1.34, 2.22, 29.44], [3.71, 3.05, 29.13], [2.35, 0.95, 28.73], [3.43, 1.35, 27.25], [1.15, 2.17, 26.93], [3.54, 3.04, 26.73], [4.2, 14.58, 37.91], [2.91, 12.51, 37.65], [0.61, 13.32, 37.42], [1.69, 13.71, 35.89], [4.06, 14.53, 35.51], [2.7, 12.44, 35.2], [3.76, 12.8, 33.75], [1.47, 13.62, 33.4], [3.81, 14.44, 33.05], [0.22, 0.22, 31.62], [3.5, 12.71, 31.24], [1.21, 13.53, 30.89], [2.27, 13.9, 29.43], [-0.01, 0.14, 29.1], [3.24, 12.62, 28.7], [4.35, 13.01, 27.31], [2.05, 13.82, 26.89], [4.48, 0.08, 26.7], [0.48, 11.66, 37.91], [3.84, 9.59, 37.65], [1.54, 10.4, 37.42], [2.62, 10.79, 35.89], [0.34, 11.61, 35.51], [3.63, 9.52, 35.2], [0.04, 9.88, 33.75], [2.4, 10.7, 33.4], [0.09, 11.52, 33.05], [1.15, 11.89, 31.62], [4.42, 9.8, 31.26], [2.13, 10.63, 30.9], [3.18, 10.99, 29.44], [0.88, 11.8, 29.08], [4.16, 9.71, 28.75], [0.59, 10.05, 27.33], [2.9, 10.85, 26.87], [0.58, 11.67, 26.58]], "largest_force_eV_per_A": 0.13}, "run_times": ["structure search with the learned potential PET-MAD and D3 (230 atoms): 1,396 s on 16 vCPUs (AMD EPYC).", "r²SCAN+rVV10 potentials and edges of a bulk crystal in our DFT code (10 atoms): 5 s on 16 vCPUs (AMD EPYC).", "HSE06 band edges of a bulk crystal in our DFT code (10 atoms): 6 s on 16 vCPUs (AMD EPYC).", "r²SCAN+rVV10 relaxation of a slab in our DFT code, 3 runs (90 to 230 atoms): 137 to 3,822 s each on 16 vCPUs (AMD EPYC, Intel Xeon).", "r²SCAN+rVV10 single point of a slab in our DFT code, 3 runs (90 to 230 atoms): 103 to 481 s each on 16 vCPUs (AMD EPYC, Intel Xeon)."]}